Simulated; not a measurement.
{"material": "amorphous Ge₂₂Si₅Se₇₃", "family": "chalcogenide glasses", "design": {"Ge": 22, "As": 0, "Sb": 0, "Si": 5, "Ga": 0, "chalcogens": {"Se": 100}}, "nominal_atomic_percent": {"Ge": 22, "Si": 5, "Se": 73.0}, "method": "One small cell of this glass, which a learned potential quenched from the melt. r²SCAN-D3 in the DFT code relaxed the atoms without spin, in a cell whose volume the potential had set, and HSE06 was run on the result. A gap lies between a cell's highest filled and lowest empty levels at Γ. The gap without tail states leaves about four orbitals per hundred atoms out of each band. The formation energy is from the elements' crystals, with no correction. The quench is many orders of magnitude faster than any real melt's, and the glass has no hydrogen or pores, so a deposited film may be denser or lighter. This composition may crystallise or unmix when it is really melted. In tests r²SCAN-D3 lowered the potential's resting cells by 20 to 75 meV/atom, so the potential's structures are approximate.", "check_against_measurements": "None of these values has been checked against measurements.", "atoms_in_the_cell": {"Ge": 17, "Se": 58, "Si": 4}, "shows_crystalline_order": false, "formation_energy_ev_per_atom": -0.179, "r2scan_gap_ev": 1.489, "r2scan_gap_without_tail_states_ev": 1.87, "hse06_gap_ev": 2.128, "hse06_gap_without_tail_states_ev": 2.51, "relaxation": {"converged": true, "steps": 19, "energy_change_ev": -1.375, "largest_force_left_ev_per_angstrom": 0.042}, "structure_from_the_learned_potential": {"cubic_cell_side_angstrom": 13.809, "positions_angstrom": {"Ge": [[8.373, 6.099, 1.072], [5.725, 4.937, 12.34], [3.705, 11.718, 4.773], [11.707, 4.36, 1.055], [1.448, 6.72, 5.009], [12.583, 10.318, 10.589], [9.886, 11.784, 6.098], [9.703, 12.559, 9.873], [4.592, 0.144, 2.846], [13.231, 3.891, 7.883], [6.204, 11.59, 10.535], [8.335, 4.46, 4.295], [11.819, 0.667, 7.655], [12.475, 6.578, 10.143], [0.524, 7.122, 1.594], [2.426, 6.167, 12.225], [1.735, 10.729, 9.745]], "Se": [[13.746, 9.436, 2.228], [2.512, 7.568, 0.336], [11.783, 2.705, 6.461], [11.133, 4.816, 11.061], [4.509, 6.546, 11.117], [9.476, 4.161, 0.25], [12.002, 12.843, 5.946], [9.507, 10.813, 8.261], [4.348, 2.983, 12.385], [10.234, 9.787, 4.782], [9.744, 2.704, 3.535], [6.82, 0.634, 2.109], [10.149, 12.732, 2.414], [11.451, 12.222, 11.463], [5.917, 6.834, 6.085], [5.72, 12.217, 8.306], [6.036, 5.642, 0.778], [8.715, 8.212, 13.769], [13.012, 2.578, 0.066], [13.76, 0.644, 9.053], [6.103, 3.661, 4.009], [12.309, 6.082, 7.827], [3.106, 9.147, 8.573], [7.322, 10.695, 2.606], [11.667, 4.069, 3.415], [9.021, 5.93, 10.875], [12.574, 6.412, 0.161], [1.38, 11.486, 5.261], [5.244, 10.053, 5.561], [7.569, 4.107, 11.04], [2.772, 12.809, 10.22], [9.778, 0.872, 8.822], [6.974, 9.349, 10.745], [0.867, 5.331, 3.197], [3.146, 1.711, 1.746], [8.036, 13.181, 5.453], [2.231, 3.884, 12.869], [10.536, 9.156, 1.152], [5.058, 5.744, 4.104], [1.538, 3.634, 6.766], [2.955, 8.282, 4.045], [4.226, 11.903, 11.848], [13.228, 0.983, 1.781], [7.889, 12.976, 11.396], [4.397, 0.134, 5.212], [13.313, 2.792, 10.007], [8.774, 4.691, 6.653], [8.822, 6.581, 3.356], [13.532, 10.787, 8.469], [6.581, 5.025, 7.395], [2.399, 5.792, 6.967], [1.238, 1.61, 3.143], [6.587, 8.556, 8.543], [0.789, 10.071, 11.833], [11.121, 8.457, 10.718], [1.034, 6.767, 10.348], [3.882, 11.737, 2.391], [13.549, 8.225, 5.618]], "Si": [[9.587, 10.54, 2.729], [7.992, 12.804, 3.19], [5.048, 10.109, 7.822], [1.031, 9.484, 4.222]]}}, "structure_relaxed_by_dft": {"cubic_cell_side_angstrom": 13.809, "positions_angstrom": {"Ge": [[8.47, 6.202, 1.079], [5.772, 4.971, 12.191], [3.686, 11.741, 4.734], [11.647, 4.367, 1.151], [1.652, 6.546, 4.76], [12.732, 10.315, 10.674], [9.877, 11.875, 6.338], [9.721, 12.399, 10.174], [4.663, 0.193, 2.941], [13.071, 4.077, 7.772], [6.17, 11.477, 10.63], [8.276, 4.39, 4.27], [11.588, 0.883, 7.959], [12.375, 6.494, 10.198], [0.453, 7.145, 1.456], [2.324, 5.855, 12.17], [1.786, 10.847, 9.784]], "Se": [[0.102, 9.475, 2.131], [2.42, 7.397, 0.15], [11.122, 2.996, 7.054], [11.035, 4.757, 11.104], [4.298, 6.425, 11.021], [9.415, 4.164, 0.338], [11.857, 13.157, 6.189], [9.608, 10.764, 8.453], [4.617, 2.904, 12.309], [10.409, 9.935, 5.05], [9.796, 2.652, 3.667], [6.936, 0.701, 2.374], [10.245, 12.818, 2.639], [11.492, 12.032, 11.722], [5.175, 6.613, 6.009], [5.786, 12.201, 8.436], [6.179, 6.229, 0.356], [8.91, 8.374, 0.203], [13.006, 2.793, 13.725], [13.702, 0.883, 9.035], [6.039, 3.744, 3.699], [12.322, 6.329, 7.84], [3.203, 9.239, 8.766], [7.472, 10.714, 2.717], [11.756, 3.945, 3.506], [9.009, 6.055, 10.861], [12.43, 6.419, 0.14], [1.378, 11.429, 5.136], [5.253, 10.162, 5.556], [7.469, 4.3, 10.66], [2.809, 12.92, 10.38], [9.667, 0.774, 9.32], [6.808, 9.162, 10.608], [0.714, 5.323, 2.952], [3.453, 1.911, 1.841], [7.978, 13.161, 5.663], [2.435, 3.571, 12.938], [10.729, 9.108, 1.505], [5.169, 5.868, 3.621], [0.69, 3.532, 5.973], [3.066, 8.168, 3.723], [4.208, 11.956, 11.971], [13.595, 0.987, 1.306], [7.885, 12.657, 11.706], [4.207, 0.176, 5.278], [0.103, 3.13, 9.794], [8.327, 4.88, 6.647], [8.833, 6.515, 3.397], [13.553, 10.93, 8.544], [6.029, 4.749, 7.034], [2.53, 4.985, 6.305], [1.34, 1.688, 2.882], [6.641, 8.562, 8.323], [0.94, 9.957, 11.826], [11.289, 8.451, 10.965], [0.929, 6.256, 10.238], [4.059, 11.768, 2.395], [0.08, 8.077, 5.649]], "Si": [[9.731, 10.591, 2.95], [8.091, 12.818, 3.399], [5.065, 10.149, 7.817], [1.169, 9.375, 4.151]]}}, "run_times": ["a learned potential's quench at 0.5 K/ps in LAMMPS, 4 melts to a run, 4 runs (400 atoms): 5,978 to 6,687 s each on 4 vCPUs (AMD EPYC).", "a learned potential's quench of 6 small cells in LAMMPS (81 atoms): 234 s on 4 vCPUs (AMD EPYC).", "r²SCAN-D3 relaxation, 6 runs (79 to 81 atoms): 145 to 508 s each on 16 vCPUs (AMD EPYC, Intel Xeon).", "r²SCAN-D3 single point, 6 runs (79 to 81 atoms): 10 to 35 s each on 16 vCPUs (AMD EPYC, Intel Xeon).", "HSE06 single point, 6 runs (79 to 81 atoms): 31 to 71 s each on 16 vCPUs (AMD EPYC, Intel Xeon)."]}